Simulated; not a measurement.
{"formula": "ScPd2Si2", "space_group": "P4/nmm", "property": "orbital make-up of the electronic states", "method": {"name": "r²SCAN, with Löwdin's projections of the states", "program": "our DFT code", "known_error": "In our tests on 61 crystals, our DFT code and VASP agreed within 0.05 eV on a centre and 1 point on a share nine times in ten, but another choice of orbitals often changes a share by 10 to 60% of itself, and typically moves a centre by 0.1 eV, or by 0.3 for an early metal's d and 0.7 for a metal's p."}, "notes": ["Our DFT code projects the states on free atoms' orbitals, made orthogonal by Löwdin's method, and our own script averages over energy, so counts and shares are approximate.", "A shell's centre is the mean energy of the middle 80% of its filled states, over all its element's atoms, and its marks are the means around their 10% and 90% points. Its count includes its share of the bonds, so a formally empty shell has one too.", "Energies are from the Fermi level, and states are counted down to −12 eV, or −17 for Sc 3d and Si 3p. A shell may have gaps between its marks, so its centre is a mean and needn't be a level. Weight in a distant band can pull a mark far out, and the centre too.", "Densities of states are of both spins, and are converged to about 5%, except beside narrow peaks and in dips. Those at the Fermi level are averaged over about 0.1 eV, so beside a steep edge they take in its tail.", "The rest of the states lies in shells that aren't named, such as most elements' outer s, or in no orbital, as between the atoms. Most metals' empty p shells aren't projected on, so their neighbours' counts and shares take in part of that weight.", "The d shell of Sc is wide enough to take in part of the neighbours' states, so its weight in the filled states and at the Fermi level can be too high."], "values": {"filled_shells": {"Sc 3d": {"electrons_per_atom": 1.8, "centre_eV": -1.97, "lower_mark_eV": -6.3, "upper_mark_eV": -0.2}, "Pd 4d": {"electrons_per_atom": 9.2, "centre_eV": -4.44, "lower_mark_eV": -6.3, "upper_mark_eV": -2.4}, "Si 3p": {"electrons_per_atom": 3.0, "centre_eV": -3.88, "lower_mark_eV": -7.2, "upper_mark_eV": -0.7}}, "states_at_the_fermi_level_per_eV_per_atom": 0.51, "mean_states_per_eV_per_atom_in_ranges_from_the_fermi_level": {"−1.5 to 0 eV": 0.47, "−0.3 to 0 eV": 0.54, "0 to 0.3 eV": 0.47, "0 to 1.5 eV": 0.41}, "shares_at_the_fermi_level_percent": {"Sc 3d": 34, "Si 3p": 30, "Pd 4d": 26, "the rest": 10}, "states_at_the_fermi_level_per_eV_per_atom_of_its_element": {"Sc 3d": 0.86, "Pd 4d": 0.34, "Si 3p": 0.39}}, "structure": {"origin_choice": 2, "cell": {"a": 3.948, "c": 10.335}, "sites": [["Sc", "2c", 0.25, 0.25, 0.2426], ["Pd", "2a", 0.75, 0.25, 0], ["Pd", "2c", 0.25, 0.25, 0.6351], ["Si", "2b", 0.75, 0.25, 0.5], ["Si", "2c", 0.25, 0.25, 0.8614]], "relaxed_in": "r²SCAN", "starting_structure": "a guess, made by putting other elements into a known structure and scaling its cell"}, "ground_state": {"method": "r²SCAN", "program": "our DFT code", "energy_above_hull_meV_per_atom": 66, "magnetic_order": "none"}, "notes_on_the_results": {"notes": ["Within 1.5 eV of the Fermi level the density of states, per eV and atom and averaged over about 0.1 eV, is highest (0.57) at −1.15 eV. Within 1.5 eV of the Fermi level it is lowest (0.22) at the upper end of that range.", "The remaining notes are on the crystal's structure and ground state.", "The crystal lies 66 meV per atom above another structure of this formula, one built by analogy with a form of LuPd₂Si₂, in space group I4/mmm."]}, "run_times": {"this_property": ["Our DFT code, r²SCAN single point with density of states (10 atoms, 324 k-points, 2,023-point k-mesh for the density of states): 18 s on 16 vCPUs (Intel Xeon)."]}}